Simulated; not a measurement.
{"formula": "Ba8CaB6N12", "space_group": "Pm-3m", "property": "surface energy and band edges", "of": {"face": "(2 1 0)", "terminations": ["half a plane of N, with 2 Ba at 0.19 Å beneath it as cut", "half a plane of N, with CaB3N2 at 0.60 Å beneath it as cut"]}, "method": {"name": "r²SCAN on a slab", "program": "dft"}, "notes": ["The cut leaves half of one plane on each side, and a face that ends in a whole plane can have very different values.", "The cut breaks 14.3 Ba–N (2.77 to 2.97 Å), 1.4 Ca–N (2.60 Å) and 0.7 B–N (1.36 Å) bonds per nm², for the two new faces together.", "The slab's two sides differ, so its energy and stress are their means, and any pair of numbers is in the order of the terminations.", "The slab is bare and stoichiometric. A learned potential (PET-OMat) chose its cut.", "The remaining notes are on the crystal's structure and ground state.", "The gap in r²SCAN is typically 20 to 30% too narrow, by our tests."], "caution": "Some of these results are doubtful; see the notes after them.", "values": {"mean_surface_energy_J_per_m2": null, "ionisation_energy_eV": null, "electron_affinity_eV": null}, "structure": {"cell": {"a": 7.914}, "sites": [["Ba", "8g", 0.2613, 0.2613, 0.2613], ["Ca", "1a", 0, 0, 0], ["B", "3c", 0, 0.5, 0.5], ["B", "3d", 0.5, 0, 0], ["N", "6e", 0.3286, 0, 0], ["N", "6f", 0.1691, 0.5, 0.5]], "relaxed_in": "r²SCAN", "starting_structure": "a guess, made by putting other elements into another crystal's structure, and relaxing or resizing it with learned potentials", "slab": {"atoms": 135, "thickness_A": 17.7, "surface_cell": {"a": 7.91, "b": 17.7, "gamma": 90.0}}}, "ground_state": {"method": "r²SCAN", "program": "dft", "energy_above_hull_meV_per_atom": 3, "magnetic_order": "none"}, "notes_on_the_results": {"notes": ["Those differ slightly, which adds to the error of any difference between the runs, and can by itself fail a check.", "As cut, the slab has an electric field inside, from a polar cut or from charge that passes between its sides, and it wasn't relaxed. Another termination of this face needn't have one. Such a field tilts a slab's levels, and makes its energy depend on its thickness. So its figures are unreliable, and none is given as a value."], "on_the_method": {"known_error": "None applies, since it gives no value."}}, "run_times": {"this_property": ["The learned potential PET-OMat, first guess at the structure, which DFT may not use (27 atoms): 10 s on 4 vCPUs (AMD EPYC).", "The learned potential PET-OMat, screening and relaxations of candidate slabs, 7 runs: from 1.9 min (at most 128 atoms, 1 face) to 11 min (at most 128 atoms, 6 faces) on 16 vCPUs, summing to 33 min.", "r²SCAN single point, 22 runs: from 22 s (27 atoms, 441 k-points) to 15 min (162 atoms, 25 k-points, cell with vacuum) on 16 vCPUs (Intel Xeon), summing to 1.7 h.", "r²SCAN single point, 6 runs (27 atoms): from 18 s (24 k-points) to 32 s (32 k-points) on 4 vCPUs (Intel Xeon), summing to 2.6 min.", "r²SCAN single point, 2 runs (81 atoms, cell with vacuum): 2.2 min (9 k-points) and 8.4 min (49 k-points) on 16 vCPUs (Intel Xeon).", "r²SCAN single point with band energies (27 atoms, 3×3×3 k-mesh, bands at 1 k-point): 17 s on 4 vCPUs (Intel Xeon).", "HSE06 single point (27 atoms, 3×3×3 k-mesh): 13 s on 16 vCPUs (Intel Xeon).", "Together these used 39 vCPU-hours.", "These runs were for 9 cuts of its faces together."]}}